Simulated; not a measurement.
{"property": "how strain changes a point defect's energies", "host": "wurtzite AlN", "formula": "AlN", "defect": "O on a site of N paired with an interstitial N", "symbol": "O_N–N_i", "method": "Plane-wave PAW DFT, in a supercell of 160 sites with one k-point away from Γ, Gaussian smearing of 0.01 eV and no symmetry, at 0 K and without vibrations, dispersion or spin–orbit coupling. Each charge starts from its own lowest site, structure and spin, which a search of many sites, rebonded shapes and random moves had found in r²SCAN and HSE06, without strain and with an older build. HSE06 relaxed the atoms to 0.005 eV/Å without strain, and to 0.01 at each strain of the series. DD-r²SCAN and r²SCAN each moved the atoms again, without strain. Each method has its own lattice and elastic constants, and its cutoff's middle is 510 eV in HSE06, 570 eV in DD-r²SCAN and 570 eV in r²SCAN. DD-r²SCAN is a dielectric-dependent global hybrid on r²SCAN, whose 23.6% of exact exchange is the inverse of r²SCAN's optical permittivity. G₀W₀ gives only the slope of the host's gap, on r²SCAN's orbitals and lattice and among 6×6×2 k-points, and warned that its gap or screening isn't converged. Each relaxed cell was searched for lower electronic states. A strained one starts from the unstrained structure and magnetic order, so another form may come lower under strain. Dipoles come from the stress less the perfect supercell's, averaged over the defect's own symmetry.", "known_error": "Against measurements, and as a share of their mean size, HSE06 missed the volumes of 12 dopants in Si, Ge, GaAs and diamond by 20% on average, the pressure shifts of 16 levels in Si, Ge, GaAs and InP by 19%, and the traceless dipoles of 6 defects in Si and diamond by 26%, with every clear sign right. Most of those levels' shifts are largely the band's own. No other host was checked, and so no oxide or nitride.", "definitions": "Strain and stress are positive in tension. The conventional cell's a lies along x and its b in the plane of x and y, and tensors are listed as xx, yy, zz, yz, xz and xy. The elastic dipole is minus the formation energy's slope in the strain, with the atoms' chemical potentials fixed. The relaxation volume is that energy's slope in the pressure, where 1 Å³ is 6.24 meV/GPa. It's the crystal's change of volume at a fixed number of sites. An atom's listed neighbours are only its nearest, and may leave out bonds that are over about a tenth longer. Under biaxial strain the crystal is a film on the named plane with a free face, and under uniaxial stress a bar along the named direction with free sides, both by linear elasticity. Slopes are for the printed orientation under each equivalent plane or direction. The series takes at each sign the one that lowers the energy most, as if the defect could turn. The values hold only for the printed form and its copies under the host's symmetry. Any form on an unlike site or along an unlike bond (basal instead of along c, or the reverse) wasn't strained, though it can lie close in energy and have slopes of the other sign.", "notes": ["By the search it can also take the charge -2, +1, +2 and +3, at which it wasn't strained."], "host_crystal": {"space_group": "P6_3mc", "a_b_c_Å": {"HSE06": [3.105, 3.105, 4.968], "DD-r²SCAN": [3.094, 3.094, 4.951], "r²SCAN": [3.107, 3.107, 4.979]}, "volume_per_atom_Å3": {"HSE06": 10.37, "DD-r²SCAN": 10.26, "r²SCAN": 10.41}, "bulk_modulus_GPa": {"HSE06": 212, "DD-r²SCAN": 220, "r²SCAN": 210}, "elastic_constants_in_HSE06_GPa": {"C11": 406, "C12": 140, "C13": 110, "C33": 381, "C44": 123, "C66": 133}, "band_gap_eV": {"HSE06": 5.62, "DD-r²SCAN": 6.79, "r²SCAN": 4.91}, "gap_under_pressure_meV_per_GPa": {"HSE06": 43.7, "DD-r²SCAN": 43.8, "r²SCAN": 42.1, "G₀W₀": 47.5}}, "states": [{"charge": 0, "net_spin_μB": 0, "structure_in_HSE06": {"point_group_within_0.1_Å": "m", "in_words": "One O lies between the sites, with 1 N at 1.44 Å and 2 Al at 1.74 to 1.83 Å. One N has 1 O at 1.44 Å, 2 Al at 1.84 Å and 1 Al at 2.00 Å, and lies 0.54 Å from a site of N, which in the perfect crystal has 4 neighbours at a mean 1.89 Å. The host's other largest moves are Al by 0.47 Å.", "nearest_atoms_Å": ["O -0.33 0.19 -0.61", "N 0.33 -0.19 0.61", "Al 0.13 -0.08 -2.26", "Al -1.40 0.81 0.73", "Al 0.22 -2.02 0.80", "Al 1.86 0.82 0.80"]}, "Bader_charges_and_volumes_in_HSE06": "O -1.16 e and 10.5 Å³; N -1.46 e and 12.8 Å³; the perfect host's Al +2.48 e and 3.7 Å³; the perfect host's N -2.48 e and 17.0 Å³", "elastic_dipole_eV": {"HSE06": [10.8, 8.4, 16.7, -0.6, 1.1, -2.1], "DD-r²SCAN": [11.1, 8.5, 17.2, -0.7, 1.2, -2.2], "r²SCAN": [10.8, 8.4, 16.9, -0.6, 1.1, -2.1]}, "relaxation_volume_Å3": {"HSE06": 9.3, "DD-r²SCAN": 9.2, "r²SCAN": 9.4}, "slopes_of_the_formation_energy": {"meV_per_%_of_biaxial_strain": {"(0 0 1)": {"HSE06": -95, "DD-r²SCAN": -99, "r²SCAN": -98}}, "meV_per_%_of_strain_under_uniaxial_stress": {"[1 0 0], [0 1 0]": {"HSE06": -49, "DD-r²SCAN": -51, "r²SCAN": -51}, "[1 1 0]": {"HSE06": -3, "DD-r²SCAN": -3, "r²SCAN": -3}}}}], "agreement_of_the_methods": "Each of the defect's volumes and slopes has 3 methods. Of the 3 that aren't close to zero, they agree on every sign, and their range is a median 4% of the largest size.", "series_in_HSE06": {"hydrostatic_pressure": {"volume_change_%": [-1.5, 0.0, 1.5], "pressure_GPa": [3.27, 0.0, -3.08], "band_gap_eV": [5.761, 5.623, 5.485], "charge_0": {"change_in_formation_energy_meV": [187, 0, -182], "mean_distance_from_O_to_its_1_nearest_N_Å": [1.437, 1.441, 1.444], "mean_distance_from_N_to_its_1_nearest_O_Å": [1.437, 1.441, 1.444]}}, "biaxial_strain_on_(0 0 1)": {"strain_%": [-2.0, -1.0, 0.0, 1.0, 2.0], "stress_GPa": [-10.51, -5.05, 0.0, 4.65, 8.92], "volume_change_per_unit_strain": 1.42, "band_gap_eV": [6.014, 5.84, 5.623, 5.405, 5.189], "charge_0": {"change_in_formation_energy_meV": [158, 87, 0, -106, -263], "mean_distance_from_O_to_its_1_nearest_N_Å": [1.433, 1.437, 1.441, 1.444, 1.447], "mean_distance_from_N_to_its_1_nearest_O_Å": [1.433, 1.437, 1.441, 1.444, 1.447]}}, "uniaxial_stress_along_[1 0 0]_unless_another_is_named": {"strain_%": [-1.0, 0.0, 1.0], "stress_GPa": [-3.53, 0.0, 3.35], "volume_change_per_unit_strain": 0.51, "band_gap_eV": [5.698, 5.623, 5.544], "charge_0": {"direction": ["[1 1 0]", null, "[1 0 0]"], "change_in_formation_energy_meV": [1, 0, -52], "mean_distance_from_O_to_its_1_nearest_N_Å": [1.439, 1.441, 1.442], "mean_distance_from_N_to_its_1_nearest_O_Å": [1.439, 1.441, 1.442]}}}, "run_times": ["HSE06 relaxation and search for lower states of the perfect supercell, in the DFT code (160 atoms): 27 s on one H200.", "HSE06 relaxation and search for lower states, in the DFT code (161 atoms): 26 s on one H200.", "HSE06 relaxations and searches for lower states under strain of the perfect supercell, in the DFT code, 4 runs (160 atoms): 36 to 61 s each on one H200.", "HSE06 relaxations and searches for lower states under strain, in the DFT code (161 atoms): 129 s on one H200.", "DD-r²SCAN relaxation and search for lower states of the perfect supercell, in the DFT code (160 atoms): 27 s on one H200.", "DD-r²SCAN relaxation and search for lower states, in the DFT code (161 atoms): 32 s on one H200.", "r²SCAN relaxation and search for lower states of the perfect supercell, in the DFT code (160 atoms): 79 s on 8 vCPUs (AMD EPYC).", "r²SCAN relaxation and search for lower states, in the DFT code (161 atoms): 118 s on 8 vCPUs (AMD EPYC)."]}